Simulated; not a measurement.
{"material": "Pnma Sb₂Se₃(100) on I4mm Pb₂ZrTiO₆(110) [perovskite (100)]", "family": "junctions of semiconductors and insulators", "design": {"substrate": "Pb2ZrTiO6", "film": "Sb2Se3", "fit": 1}, "method": "One abrupt interface between two stoichiometric slabs in vacuum, at 0 K, with the film strained to the substrate. Indices are on the axes of each space group's standard setting. Each crystal was relaxed beforehand in r²SCAN+rVV10 in VASP. The learned potential PET-MAD ranked its faces and endings, and with D3 chose the arrangement, and but for magnetic metals and some other magnets set the film's thinning and inner displacements and each slab's far face, which DFT holds as they are. r²SCAN+rVV10 in our DFT code (PAW, 480 eV, dipole correction) relaxed up to 6 Å on each side of the interface, and the same atoms of each slab alone, for up to three pairs of endings. The values are those of the pair with the highest work of separation less the cost of its two cuts, which is the potential's less what the bare slabs gain in DFT. Band edges are those of the unstrained bulk crystals in HSE06, plus any spin–orbit shift, lined up by the atoms' potentials in each slab's middle, and followed to the interface along any field there. The spin–orbit shifts of Pb₂ZrTiO₆ are HSE06's own, on that build. They're how far the whole zone's edges move, against the mean potential, when the coupling is turned on. The spin–orbit shifts of Sb₂Se₃ are from r²SCAN in VASP.", "check_against_measurements": {"summary": "The valence offsets were compared with published measurements on 103 pairs, whatever face was measured, and the conduction offsets on 40, many of them derived from measured gaps. They were 0.91 and 0.93 eV off (root mean square). Half of the valence offsets were within 0.38 eV, but 19 missed by over 1 eV, and the worst by 3.9 eV. Sorted afterwards, those with a face that is said to be made neutral by a partly filled plane, or with a warning of a field, did no better than predicting no change, and those with a gap of over 6 eV were about 1.2 eV off. The work and the dipole are unchecked. About a fifth of the library was added after this comparison: most of its magnets, ordered alloys and semimetals, every crystal of over 24 atoms, and those with Pr, Nd or a noble gas.", "properties": {"valence offset": {"bar": "missed, with a mean error in a change of 0.92 eV, against a bar of 0.35 and 1.76 for predicting no change", "least_change_taken_as_resolved": "0.95 eV"}, "conduction offset": {"bar": "missed, with a mean error in a change of 0.70 eV, against a bar of 0.35 and 1.42 for predicting no change", "least_change_taken_as_resolved": "0.95 eV"}}}, "known_limit": "Our DFT code often warns that a k-mesh, which is shifted off Γ, lacks the crystal's symmetry. For 107 bulk crystals with that warning, the HSE06 gaps were within 0.1 eV of VASP's. Its effect on the slabs is untested.", "warnings": ["Pb₂ZrTiO₆ is a small ordered cell, which stands for a crystal whose mixed atoms are usually disordered. Its gap and band edges may differ from a random one's by a few tenths of an eV.", "Nothing tests how far the two crystals would react in time, or whether this interface could be grown. Other faces, endings or oxygen contents can give very different values."], "caution": "Some of these results are doubtful; see the notes after them.", "substrate": {"formula": "Pb2ZrTiO6", "space_group": "I4mm", "lattice_lengths_A": [5.683, 5.683, 8.287], "face": "(110)", "cells_in_the_ending": 1, "outer_planes_before_relaxing": "ZrTiO₄, Pb₂O₂ at 2.0 Å", "on_the_relaxed_bare_face": "each element's outermost atom lies at a depth of 0.0 Å for O, 0.3 Å for Zr, 0.3 Å for Ti and 1.7 Å for Pb", "hse06_gap_eV": 3.11, "r2scan_rvv10_gap_without_spin_orbit_coupling_eV": 2.58, "spin_orbit_coupling_included": true, "bare_ionisation_energy_eV": 5.96, "bare_electron_affinity_eV": 2.85}, "film": {"formula": "Sb2Se3", "space_group": "Pnma", "lattice_lengths_A": [11.993, 3.991, 11.636], "face": "(100)", "cells_in_the_ending": 1, "outer_planes_before_relaxing": "Se, SbSe at 0.9 Å, SbSe at 2.0 Å, SbSe at 3.0 Å", "on_the_relaxed_bare_face": "each element's outermost atom lies at a depth of 0.0 Å for Se and 0.8 Å for Sb", "note": "The lattice lengths are the unstrained crystal's, and the bare levels the strained film's.", "hse06_gap_eV": 1.34, "r2scan_rvv10_gap_without_spin_orbit_coupling_eV": 1.12, "spin_orbit_coupling_included": true, "bare_ionisation_energy_eV": 5.54, "bare_electron_affinity_eV": 4.2}, "fit": "2 cells of Sb₂Se₃(100) on 3 of Pb₂ZrTiO₆(110), with [010] along [001], in 99.9 Å² and 230 atoms; the film is strained by +3.8% and +3.6% in the plane and −2.8% along its normal", "values": {"valence_offset_eV": 0.23, "conduction_offset_eV": -1.54, "work_of_separation_J_per_m2": 0.39, "shortest_distance_across_A": 2.73, "interface_dipole_eV": -0.18, "alignment": "straddling (type I), with the lower conduction edge in Sb₂Se₃ and the higher valence edge in Sb₂Se₃"}, "standard_errors": {}, "definitions": {"valence_offset_eV": "The film's valence edge less the substrate's.", "conduction_offset_eV": "The film's conduction edge less the substrate's.", "work_of_separation_J_per_m2": "The energy to part the interface into two relaxed slabs, with the film still strained.", "shortest_distance_across_A": "The shortest distance between an atom of the substrate and one of the film.", "interface_dipole_eV": "How far joining raises the film's levels against the substrate's, from where a common vacuum level puts them."}, "search": ["the learned potential PET-MAD, with D3's dispersion, relaxed 32 placings of 2 pairs of endings, and has a work of separation of 0.45 J/m² for this one", "Pb₂ZrTiO₆ ends, before relaxing and in one cell of its face, in ZrTiO₄, Pb₂O₂ at 2.0 Å", "Sb₂Se₃ ends, before relaxing and in one cell of its face, in Se, SbSe at 0.9 Å, SbSe at 2.0 Å, SbSe at 3.0 Å", "Pb₂ZrTiO₆'s indices are on its ordered cell's axes, and its (110) is the (100) face of its parent perovskite"], "other_endings": ["in the same DFT with Pb₂ZrTiO₆ ending in Pb₂O₂, ZrTiO₄ at 2.1 Å, which ranks 0.14 J/m² behind: valence offset +0.14 eV, conduction offset −1.63 eV, dipole +0.08 eV and work of separation 0.27 J/m², with a bare ionisation energy of 5.60 eV for Pb₂ZrTiO₆ and Se–O nearest across (its joined cell's furthest atom, of O, moved 0.55 Å)"], "bonding": "shortest distance across 2.73 Å (Se–Ti, the film's atom first); contacts within 1.17 times their covalent radii and 0.7 Å of both atoms' shortest: Se–Ti 1.0 per nm² at 2.73 Å, Se–Zr 1.0 per nm² at 2.81 Å", "structure": {"cell_A": [[-5.949, 5.769, 0.0], [-5.418, -11.539, 0.0], [0.0, 0.0, 56.0]], "symbols": "O Pb Pb O Zr Ti O O O O O Pb Pb O Zr Ti O O O O O Pb Pb O Zr Ti O O O O O Pb Pb O Zr Ti O O O O O Pb Pb O Zr Ti O O O O O Pb Pb O Zr Ti O O O O O Pb Pb O Zr Ti O O O O O Pb Pb O Zr Ti O O O O O Pb Pb O Zr Ti O O O O O Pb Pb O Zr Ti O O O O O Pb Pb O Zr Ti O O O O O Pb Pb O Zr Ti O O O O O Pb Pb O Zr Ti O O O O O Pb Pb O Zr Ti O O O O O Pb Pb O Zr Ti O O O O Se Sb Se Se Sb Sb Se Se Sb Se Se Sb Se Se Sb Sb Se Se Sb Se Se Sb Se Se Sb Sb Se Se Sb Se Se Sb Se Se Sb Sb Se Se Sb Se Se Sb Se Se Sb Sb Se Se Sb Se Se Sb Se Se Sb Sb Se Se Sb Se Se Sb Se Se Sb Sb Se Se Sb Se Se Sb Se Se Sb Sb Se Se Sb Se", "substrate_atoms": 150, "positions_from_the_learned_potential_A": [[-6.74, 1.56, 6.64], [-1.5, -1.91, 6.74], [-4.3, -4.34, 6.67], [-3.88, -2.07, 6.77], [-7.05, 1.13, 8.63], [-4.12, -1.68, 8.59], [-2.16, -2.91, 8.69], [-5.62, -0.61, 8.53], [-2.78, -0.24, 8.56], [-4.97, -3.51, 8.73], [-3.85, -1.85, 10.6], [-4.16, -4.44, 10.75], [-1.41, -1.68, 10.69], [-6.83, 1.11, 10.72], [-4.09, -1.63, 12.68], [-7.05, 1.24, 12.68], [-5.49, -0.27, 12.68], [-2.42, -3.25, 12.68], [-5.32, -3.32, 12.68], [-2.44, -0.35, 12.68], [-6.85, 1.05, 14.63], [-1.35, -1.49, 14.69], [-4.15, -4.37, 14.69], [-3.88, -1.84, 14.75], [-7.06, 1.25, 16.7], [-4.08, -1.65, 16.7], [-2.52, -3.16, 16.7], [-5.39, -0.37, 16.7], [-2.52, -0.44, 16.7], [-5.24, -3.24, 16.7], [-3.88, -1.84, 18.65], [-4.15, -4.37, 18.71], [-1.35, -1.49, 18.71], [-6.85, 1.05, 18.77], [-4.03, -1.7, 20.73], [-7.03, 1.3, 20.72], [-5.51, -0.37, 20.75], [-2.41, -3.25, 20.67], [-5.39, -3.28, 20.66], [-2.43, -0.33, 20.69], [-6.95, 1.01, 22.67], [-1.31, -1.7, 23.08], [-4.04, -4.6, 23.19], [-3.97, -1.83, 22.8], [-7.01, 1.15, 24.7], [-4.15, -1.67, 24.63], [-2.48, -3.17, 24.61], [-5.41, -0.35, 24.67], [-2.6, -0.34, 24.59], [-5.3, -3.18, 24.83], [-6.39, -9.98, 6.64], [-7.09, -7.68, 6.74], [-4.48, 1.42, 6.67], [-4.06, 3.7, 6.77], [-1.28, 1.13, 8.63], [-4.3, 4.09, 8.59], [-7.76, -8.68, 8.69], [-5.8, 5.16, 8.53], [-8.38, -6.01, 8.56], [-5.14, 2.26, 8.73], [-9.45, -7.62, 10.6], [-4.34, 1.33, 10.75], [-7.01, -7.45, 10.69], [-6.47, -10.43, 10.72], [-4.26, 4.14, 12.68], [-1.28, 1.24, 12.68], [-5.67, 5.5, 12.68], [-2.59, 2.52, 12.68], [-5.5, 2.45, 12.68], [-8.03, -6.12, 12.68], [-1.08, 1.05, 14.63], [-6.94, -7.26, 14.69], [-4.32, 1.39, 14.69], [-4.06, 3.93, 14.75], [-1.29, 1.25, 16.7], [-4.25, 4.12, 16.7], [-2.69, 2.61, 16.7], [-5.57, 5.4, 16.7], [-8.12, -6.21, 16.7], [-5.41, 2.53, 16.7], [-4.06, 3.93, 18.65], [-4.32, 1.39, 18.71], [-6.94, -7.26, 18.71], [-1.08, 1.05, 18.77], [-4.21, 4.08, 20.71], [-1.33, 1.22, 20.71], [-10.98, -6.0, 20.74], [-2.6, 2.5, 20.68], [-5.53, 2.46, 20.65], [-8.07, -6.07, 20.64], [-6.45, -10.36, 22.7], [-6.71, -7.38, 23.22], [-4.07, 1.28, 23.12], [-9.52, -7.42, 22.78], [-6.55, -10.32, 24.67], [-9.67, -7.36, 24.56], [-2.68, 2.59, 24.58], [-5.61, 5.42, 24.71], [-8.19, -6.18, 24.88], [-5.46, 2.61, 24.63], [-6.57, -4.21, 6.64], [-7.27, -1.91, 6.74], [-10.07, -4.34, 6.67], [-3.7, -7.84, 6.77], [-6.87, -4.64, 8.63], [-3.95, -7.45, 8.59], [-7.93, -2.91, 8.69], [-5.45, -6.38, 8.53], [-8.55, -0.24, 8.56], [-4.79, -9.28, 8.73], [-3.67, -7.62, 10.6], [-9.94, -4.44, 10.75], [-7.18, -1.68, 10.69], [-6.65, -4.66, 10.72], [-3.91, -7.4, 12.68], [-6.87, -4.53, 12.68], [-5.31, -6.04, 12.68], [-8.19, -3.25, 12.68], [-5.14, -9.09, 12.68], [-8.21, -0.35, 12.68], [-6.68, -4.72, 14.63], [-7.12, -1.49, 14.69], [-9.92, -4.37, 14.69], [-3.7, -7.61, 14.75], [-6.89, -4.52, 16.7], [-3.9, -7.42, 16.7], [-8.29, -3.16, 16.7], [-5.21, -6.14, 16.7], [-8.29, -0.44, 16.7], [-5.06, -9.01, 16.7], [-3.7, -7.61, 18.65], [-9.92, -4.37, 18.71], [-7.12, -1.49, 18.71], [-6.68, -4.72, 18.77], [-3.94, -7.37, 20.7], [-6.86, -4.55, 20.72], [-5.33, -6.01, 20.74], [-8.22, -3.27, 20.72], [-5.12, -9.09, 20.68], [-8.2, -0.39, 20.68], [-6.89, -4.57, 22.75], [-6.9, -1.49, 22.41], [-9.84, -4.57, 22.37], [-3.72, -7.62, 22.79], [-6.94, -4.52, 24.69], [-3.72, -7.59, 24.6], [-8.36, -3.09, 24.99], [-5.31, -6.04, 24.61], [-8.49, -0.3, 24.83], [-5.21, -8.79, 24.88], [-6.57, -7.55, 49.36], [-6.29, -10.23, 48.57], [-8.91, -1.04, 48.57], [-0.81, -1.61, 47.58], [-5.29, -6.23, 47.39], [-6.9, 1.04, 46.57], [-5.65, -9.58, 46.18], [-3.41, -4.29, 45.51], [-6.03, 4.93, 45.23], [-5.8, 2.18, 44.47], [-5.54, -6.48, 43.51], [-8.75, -0.84, 42.77], [-6.14, -10.07, 42.53], [-2.94, -3.81, 41.77], [-6.69, -7.67, 41.44], [-5.7, 2.29, 40.71], [-3.5, -7.34, 40.39], [-6.24, 4.69, 39.62], [-3.63, -4.54, 39.39], [-6.85, 1.11, 38.64], [-6.58, -7.55, 37.68], [-6.33, -10.32, 36.95], [-8.95, -1.07, 36.71], [-0.79, -1.57, 35.93], [-5.42, -6.36, 35.61], [-6.94, 0.99, 34.88], [-5.65, -9.57, 34.57], [-3.42, -4.3, 33.79], [-6.04, 4.94, 33.55], [-5.8, 2.18, 32.82], [-5.53, -6.55, 31.86], [-8.72, -0.89, 31.13], [-6.01, -9.99, 30.82], [-3.04, -3.9, 30.17], [-6.43, -7.5, 29.64], [-5.09, 2.81, 29.38], [-3.55, -7.47, 28.75], [-6.12, 4.76, 27.86], [-3.55, -4.4, 27.7], [-6.8, 1.12, 27.47], [-9.55, -4.67, 49.36], [-9.26, -7.34, 48.57], [-5.94, -3.92, 48.57], [-3.78, 1.27, 47.58], [-8.26, -3.35, 47.39], [-3.92, -1.84, 46.57], [-8.63, -6.7, 46.18], [-6.38, -1.41, 45.51], [-3.05, 2.04, 45.23], [-2.82, -0.71, 44.47], [-8.51, -3.6, 43.51], [-5.77, -3.73, 42.77], [-9.11, -7.19, 42.53], [-5.91, -0.93, 41.77], [-9.66, -4.79, 41.44], [-2.73, -0.6, 40.71], [-6.47, -4.46, 40.39], [-3.27, 1.81, 39.62], [-6.61, -1.66, 39.39], [-3.88, -1.78, 38.64], [-9.55, -4.66, 37.68], [-9.31, -7.43, 36.95], [-5.98, -3.95, 36.71], [-3.76, 1.31, 35.93], [-8.4, -3.47, 35.61], [-3.97, -1.9, 34.88], [-8.62, -6.69, 34.57], [-6.4, -1.42, 33.79], [-3.06, 2.05, 33.55], [-2.82, -0.71, 32.82], [-8.54, -3.64, 31.87], [-5.71, -3.73, 31.09], [-8.94, -7.08, 30.82], [-5.97, -1.05, 30.2], [-9.43, -4.56, 29.63], [-2.18, -0.11, 29.38], [-6.54, -4.57, 28.72], [-3.1, 1.85, 27.84], [-6.48, -1.56, 27.73], [-3.81, -1.75, 27.33]], "relaxed_positions_A": [[-6.74, 1.56, 6.64], [-1.5, -1.91, 6.74], [-4.3, -4.34, 6.67], [-3.88, -2.07, 6.77], [-7.05, 1.13, 8.63], [-4.12, -1.68, 8.59], [-2.16, -2.91, 8.69], [-5.62, -0.61, 8.53], [-2.78, -0.24, 8.56], [-4.97, -3.51, 8.73], [-3.85, -1.85, 10.6], [-4.16, -4.44, 10.75], [-1.41, -1.68, 10.69], [-6.83, 1.11, 10.72], [-4.09, -1.63, 12.68], [-7.05, 1.24, 12.68], [-5.49, -0.27, 12.68], [-2.42, -3.25, 12.68], [-5.32, -3.32, 12.68], [-2.44, -0.35, 12.68], [-6.85, 1.05, 14.63], [-1.35, -1.49, 14.69], [-4.15, -4.37, 14.69], [-3.88, -1.84, 14.75], [-7.06, 1.25, 16.7], [-4.08, -1.65, 16.7], [-2.52, -3.16, 16.7], [-5.39, -0.37, 16.7], [-2.52, -0.44, 16.7], [-5.24, -3.24, 16.7], [-3.88, -1.84, 18.65], [-4.15, -4.37, 18.71], [-1.35, -1.49, 18.71], [-6.85, 1.05, 18.77], [-4.03, -1.68, 20.71], [-7.03, 1.29, 20.71], [-5.52, -0.36, 20.75], [-2.42, -3.26, 20.67], [-5.4, -3.26, 20.66], [-2.43, -0.32, 20.7], [-6.97, 1.01, 22.67], [-1.28, -1.68, 23.08], [-4.03, -4.6, 23.2], [-3.99, -1.84, 22.8], [-7.0, 1.15, 24.66], [-4.12, -1.66, 24.61], [-2.48, -3.16, 24.64], [-5.4, -0.35, 24.7], [-2.6, -0.33, 24.6], [-5.28, -3.19, 24.89], [-6.39, -9.98, 6.64], [-7.09, -7.68, 6.74], [-4.48, 1.42, 6.67], [-4.06, 3.7, 6.77], [-1.28, 1.13, 8.63], [-4.3, 4.09, 8.59], [-7.76, -8.68, 8.69], [-5.8, 5.16, 8.53], [-8.38, -6.01, 8.56], [-5.14, 2.26, 8.73], [-9.45, -7.62, 10.6], [-4.34, 1.33, 10.75], [-7.01, -7.45, 10.69], [-6.47, -10.43, 10.72], [-4.26, 4.14, 12.68], [-1.28, 1.24, 12.68], [-5.67, 5.5, 12.68], [-2.59, 2.52, 12.68], [-5.5, 2.45, 12.68], [-8.03, -6.12, 12.68], [-1.08, 1.05, 14.63], [-6.94, -7.26, 14.69], [-4.32, 1.39, 14.69], [-4.06, 3.93, 14.75], [-1.29, 1.25, 16.7], [-4.25, 4.12, 16.7], [-2.69, 2.61, 16.7], [-5.57, 5.4, 16.7], [-8.12, -6.21, 16.7], [-5.41, 2.53, 16.7], [-4.06, 3.93, 18.65], [-4.32, 1.39, 18.71], [-6.94, -7.26, 18.71], [-1.08, 1.05, 18.77], [-4.21, 4.08, 20.7], [-1.31, 1.23, 20.7], [-10.99, -6.0, 20.76], [-2.59, 2.51, 20.68], [-5.53, 2.47, 20.67], [-8.09, -6.05, 20.65], [-6.46, -10.36, 22.7], [-6.69, -7.38, 23.22], [-4.06, 1.3, 23.12], [-9.5, -7.43, 22.79], [-6.54, -10.32, 24.66], [-9.65, -7.36, 24.57], [-2.68, 2.59, 24.62], [-5.62, 5.4, 24.72], [-8.18, -6.18, 24.9], [-5.45, 2.61, 24.64], [-6.57, -4.21, 6.64], [-7.27, -1.91, 6.74], [-10.07, -4.34, 6.67], [-3.7, -7.84, 6.77], [-6.87, -4.64, 8.63], [-3.95, -7.45, 8.59], [-7.93, -2.91, 8.69], [-5.45, -6.38, 8.53], [-8.55, -0.24, 8.56], [-4.79, -9.28, 8.73], [-3.67, -7.62, 10.6], [-9.94, -4.44, 10.75], [-7.18, -1.68, 10.69], [-6.65, -4.66, 10.72], [-3.91, -7.4, 12.68], [-6.87, -4.53, 12.68], [-5.31, -6.04, 12.68], [-8.19, -3.25, 12.68], [-5.14, -9.09, 12.68], [-8.21, -0.35, 12.68], [-6.68, -4.72, 14.63], [-7.12, -1.49, 14.69], [-9.92, -4.37, 14.69], [-3.7, -7.61, 14.75], [-6.89, -4.52, 16.7], [-3.9, -7.42, 16.7], [-8.29, -3.16, 16.7], [-5.21, -6.14, 16.7], [-8.29, -0.44, 16.7], [-5.06, -9.01, 16.7], [-3.7, -7.61, 18.65], [-9.92, -4.37, 18.71], [-7.12, -1.49, 18.71], [-6.68, -4.72, 18.77], [-3.94, -7.37, 20.69], [-6.84, -4.56, 20.71], [-5.34, -6.01, 20.77], [-8.21, -3.26, 20.74], [-5.12, -9.09, 20.69], [-8.2, -0.38, 20.68], [-6.87, -4.56, 22.76], [-6.91, -1.54, 22.38], [-9.8, -4.56, 22.36], [-3.7, -7.59, 22.81], [-6.92, -4.52, 24.7], [-3.71, -7.58, 24.62], [-8.34, -3.07, 25.02], [-5.31, -6.03, 24.64], [-8.51, -0.28, 24.89], [-5.2, -8.79, 24.88], [-6.62, -7.56, 49.37], [-6.34, -10.23, 48.58], [-8.96, -1.05, 48.58], [-0.86, -1.62, 47.59], [-5.34, -6.24, 47.39], [-6.94, 1.03, 46.57], [-5.7, -9.59, 46.19], [-3.46, -4.3, 45.52], [-6.08, 4.92, 45.24], [-5.84, 2.17, 44.47], [-5.58, -6.49, 43.52], [-8.8, -0.85, 42.78], [-6.18, -10.08, 42.54], [-2.99, -3.82, 41.78], [-6.73, -7.68, 41.45], [-5.75, 2.28, 40.72], [-3.55, -7.35, 40.4], [-6.29, 4.69, 39.62], [-3.68, -4.55, 39.39], [-6.9, 1.1, 38.64], [-6.62, -7.55, 37.69], [-6.38, -10.32, 36.95], [-9.0, -1.08, 36.71], [-0.83, -1.58, 35.94], [-5.47, -6.37, 35.62], [-6.99, 0.98, 34.89], [-5.69, -9.58, 34.57], [-3.47, -4.31, 33.8], [-6.08, 4.93, 33.56], [-5.84, 2.17, 32.82], [-5.61, -6.59, 31.88], [-8.77, -0.92, 31.14], [-6.11, -10.04, 30.82], [-3.12, -3.95, 30.16], [-6.53, -7.54, 29.67], [-5.22, 2.75, 29.41], [-3.62, -7.51, 28.79], [-6.23, 4.69, 27.88], [-3.57, -4.39, 27.62], [-6.83, 1.12, 27.47], [-9.6, -4.68, 49.37], [-9.31, -7.35, 48.58], [-5.98, -3.93, 48.58], [-3.83, 1.27, 47.59], [-8.31, -3.36, 47.39], [-3.97, -1.85, 46.57], [-8.67, -6.7, 46.19], [-6.43, -1.41, 45.52], [-3.1, 2.04, 45.24], [-2.87, -0.72, 44.47], [-8.56, -3.61, 43.52], [-5.82, -3.74, 42.78], [-9.16, -7.2, 42.54], [-5.96, -0.93, 41.78], [-9.71, -4.79, 41.45], [-2.77, -0.6, 40.72], [-6.52, -4.46, 40.4], [-3.32, 1.8, 39.62], [-6.65, -1.66, 39.39], [-3.92, -1.79, 38.64], [-9.6, -4.67, 37.69], [-9.35, -7.44, 36.95], [-6.02, -3.96, 36.71], [-3.81, 1.31, 35.94], [-8.44, -3.48, 35.62], [-4.02, -1.9, 34.89], [-8.67, -6.7, 34.57], [-6.45, -1.43, 33.8], [-3.11, 2.05, 33.56], [-2.87, -0.72, 32.82], [-8.62, -3.67, 31.9], [-5.75, -3.75, 31.1], [-9.03, -7.13, 30.83], [-6.03, -1.08, 30.2], [-9.5, -4.58, 29.66], [-2.32, -0.19, 29.37], [-6.61, -4.61, 28.78], [-3.24, 1.81, 27.85], [-6.52, -1.56, 27.69], [-3.83, -1.73, 27.33]], "largest_force_eV_per_A": 0.066}, "notes_on_the_results": {"warnings": ["The comparison with measurements had no search of the whole zone, and took every spin–orbit shift from r²SCAN, so it doesn't test how the edges of Pb₂ZrTiO₆ are found here."]}, "run_times": ["structure search with the learned potential PET-MAD and D3 (230 atoms): 993 s on 16 vCPUs (AMD EPYC).", "r²SCAN+rVV10 potentials and edges of a bulk crystal in our DFT code, 2 runs (10 to 20 atoms): 7 to 27 s each on 16 vCPUs (AMD EPYC).", "HSE06 band edges of a bulk crystal in our DFT code, 2 runs (10 to 20 atoms): 39 to 43 s each on 16 vCPUs (AMD EPYC, Intel Xeon).", "r²SCAN+rVV10 relaxation of a slab in our DFT code, 5 runs (80 to 230 atoms): 110 to 1,463 s each on 16 vCPUs (AMD EPYC, Intel Xeon).", "r²SCAN+rVV10 single point of a slab in our DFT code, 5 runs (80 to 230 atoms): 81 to 1,400 s each on 16 vCPUs (Intel Xeon).", "HSE06 band edges of Pb₂ZrTiO₆, at listed points and over the zone, in our DFT code (10 atoms): 21 s on 16 vCPUs (AMD EPYC).", "HSE06 band edges of Pb₂ZrTiO₆ over the zone, without and with spin–orbit coupling, each started from r²SCAN, in our DFT code (10 atoms): 351 s on 16 vCPUs (Intel Xeon).", "HSE06 band edges of Sb₂Se₃, at listed points and over the zone, in our DFT code (20 atoms): 54 s on 16 vCPUs (Intel Xeon)."]}